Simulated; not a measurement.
{"material": "R3m InSe(0001) on Fd-3m Si(111)", "family": "junctions of semiconductors and insulators", "design": {"substrate": "Si", "film": "InSe R3m", "fit": 1}, "method": "One abrupt interface between two stoichiometric slabs in vacuum, at 0 K, with the film strained to the substrate. Indices are on the axes of each space group's standard setting. Each crystal was relaxed beforehand in r²SCAN+rVV10 in VASP. The learned potential PET-MAD ranked its faces and endings, and with D3 chose the arrangement, and but for magnetic metals and some other magnets set the film's thinning and inner displacements and each slab's far face, which DFT holds as they are. r²SCAN+rVV10 in our DFT code (PAW, 480 eV, dipole correction) relaxed up to 6 Å on each side of the interface, and the same atoms of each slab alone, for up to three pairs of endings. The values are those of the pair with the highest work of separation less the cost of its two cuts, which is the potential's less what the bare slabs gain in DFT. A bare slab of diamond, Si, Ge or SiC is then run again, as a single point, from parallel spins on its atoms that lack a fourth neighbour. If that lowers it by over 0.02 J/m², the joined cell is run from the same start. A cell that spin lowers by over 0.005 J/m², and leaves with a force of over 0.3 eV/Å, is relaxed again with it, and each cell's lowest state counts. That is done for the first pair of endings, and for any other that trails it by less than the first's bare slabs gain plus 0.15 J/m², and their ranking then counts each joined cell's gain too. Band edges are those of the unstrained bulk crystals in HSE06, plus any spin–orbit shift, lined up by the atoms' potentials in each slab's middle, and followed to the interface along any field there. The spin–orbit shifts of InSe are from r²SCAN in VASP.", "check_against_measurements": {"summary": "The valence offsets were compared with published measurements on 103 pairs, whatever face was measured, and the conduction offsets on 40, many of them derived from measured gaps. They were 0.91 and 0.93 eV off (root mean square). Half of the valence offsets were within 0.38 eV, but 19 missed by over 1 eV, and the worst by 3.9 eV. Sorted afterwards, those with a face that is said to be made neutral by a partly filled plane, or with a warning of a field, did no better than predicting no change, and those with a gap of over 6 eV were about 1.2 eV off. The work and the dipole are unchecked. About a fifth of the library was added after this comparison: most of its magnets, ordered alloys and semimetals, every crystal of over 24 atoms, and those with Pr, Nd or a noble gas.", "properties": {"valence offset": {"bar": "missed, with a mean error in a change of 0.92 eV, against a bar of 0.35 and 1.76 for predicting no change", "least_change_taken_as_resolved": "0.95 eV"}, "conduction offset": {"bar": "missed, with a mean error in a change of 0.70 eV, against a bar of 0.35 and 1.42 for predicting no change", "least_change_taken_as_resolved": "0.95 eV"}}}, "known_limit": "Our DFT code often warns that a k-mesh, which is shifted off Γ, lacks the crystal's symmetry. For 107 bulk crystals with that warning, the HSE06 gaps were within 0.1 eV of VASP's. Its effect on the slabs is untested.", "warnings": ["Nothing tests how far the two crystals would react in time, or whether this interface could be grown. Other faces, endings or oxygen contents can give very different values."], "caution": "Some of these results are doubtful; see the notes after them.", "substrate": {"formula": "Si", "space_group": "Fd-3m", "lattice_lengths_A": [5.431, 5.431, 5.431], "face": "(111)", "cells_in_the_ending": 1, "outer_planes_before_relaxing": "Si, Si at 0.8 Å", "hse06_gap_eV": 1.12, "r2scan_rvv10_gap_without_spin_orbit_coupling_eV": 0.72, "spin_orbit_coupling_included": false, "bare_ionisation_energy_eV": 5.18, "bare_electron_affinity_eV": 4.07}, "film": {"formula": "InSe", "space_group": "R3m", "lattice_lengths_A": [4.022, 4.022, 25.297], "face": "(0001)", "cells_in_the_ending": 1, "outer_planes_before_relaxing": "Se, In at 1.3 Å", "on_the_relaxed_bare_face": "each element's outermost atom lies at a depth of 0.0 Å for Se and 1.4 Å for In", "note": "The lattice lengths are the unstrained crystal's, and the bare levels the strained film's.", "hse06_gap_eV": 1.12, "r2scan_rvv10_gap_without_spin_orbit_coupling_eV": 0.8, "spin_orbit_coupling_included": true, "bare_ionisation_energy_eV": 5.59, "bare_electron_affinity_eV": 4.47}, "fit": "1 cell of InSe(0001) on 1 of Si(111), with [11-20] along [10-1], in 12.8 Å² and 29 atoms; the film is strained by −4.5% and −4.5% in the plane and +3.0% along its normal", "values": {"valence_offset_eV": 0.88, "conduction_offset_eV": 0.89, "work_of_separation_J_per_m2": 0.91, "shortest_distance_across_A": 2.31, "interface_dipole_eV": 1.29, "alignment": "staggered (type II), with the lower conduction edge in Si and the higher valence edge in InSe"}, "standard_errors": {"valence_offset_eV": 0.2, "conduction_offset_eV": 0.2, "interface_dipole_eV": 0.2}, "definitions": {"valence_offset_eV": "The film's valence edge less the substrate's.", "conduction_offset_eV": "The film's conduction edge less the substrate's.", "work_of_separation_J_per_m2": "The energy to part the interface into two relaxed slabs, with the film still strained.", "shortest_distance_across_A": "The shortest distance between an atom of the substrate and one of the film.", "interface_dipole_eV": "How far joining raises the film's levels against the substrate's, from where a common vacuum level puts them.", "standard_errors": "Rough allowances for tied endings, a field in a slab, charge in r²SCAN's bands or a semimetal's gap on the k-mesh. They aren't statistical, and leave out the method's own error."}, "search": ["the learned potential PET-MAD, with D3's dispersion, relaxed 32 placings, and has a work of separation of 0.94 J/m² for this one", "Si ends, before relaxing and in one cell of its face, in Si, Si at 0.8 Å", "InSe ends, before relaxing and in one cell of its face, in Se, In at 1.3 Å", "the far face of Si, away from the interface, is capped with hydrogen, which the count of atoms includes"], "other_endings": [], "bonding": "shortest distance across 2.31 Å (Se–Si, the film's atom first); contacts within 1.17 times their covalent radii and 0.7 Å of both atoms' shortest: Se–Si 7.8 per nm² at 2.31 Å", "structure": {"cell_A": [[3.84, 0.0, 0.0], [-1.92, 3.326, 0.0], [0.0, 0.0, 64.0]], "symbols": "Si Si Si Si Si Si Si Si Si Si Si Si Si Si Si Si H Se In In Se Se In In Se Se In In Se", "substrate_atoms": 17, "positions_from_the_learned_potential_A": [[0.01, 0.0, 8.89], [1.93, 1.11, 9.64], [1.93, 1.11, 11.99], [0.01, 2.22, 12.77], [-0.0, 2.22, 15.12], [0.0, 0.0, 15.9], [0.0, 0.0, 18.25], [1.92, 1.11, 19.04], [1.92, 1.11, 21.39], [0.0, 2.22, 22.17], [0.0, 2.22, 24.52], [0.0, 0.0, 25.31], [3.83, 0.0, 27.65], [1.91, 1.11, 28.43], [1.88, 1.1, 30.78], [-0.03, 2.21, 31.52], [0.01, 0.01, 7.39], [0.89, 2.79, 56.61], [2.81, 1.68, 55.24], [2.81, 1.68, 52.47], [0.89, 2.78, 51.1], [2.81, 1.68, 47.93], [0.89, 0.57, 46.56], [0.89, 0.57, 43.79], [2.81, 1.68, 42.42], [0.89, 0.57, 39.25], [0.91, 2.8, 37.84], [2.06, 1.22, 35.48], [0.1, 2.3, 33.84]], "relaxed_positions_A": [[0.01, 0.0, 8.89], [1.93, 1.11, 9.64], [1.93, 1.11, 11.99], [0.01, 2.22, 12.77], [0.0, 2.22, 15.12], [0.0, 0.0, 15.9], [0.0, 0.0, 18.25], [1.92, 1.11, 19.04], [1.92, 1.11, 21.39], [0.0, 2.22, 22.17], [0.0, 2.22, 24.52], [0.0, 0.0, 25.31], [3.88, 0.02, 27.66], [1.97, 1.13, 28.45], [2.0, 1.13, 30.81], [0.08, 2.24, 31.58], [0.01, 0.01, 7.39], [0.13, 2.43, 56.66], [2.05, 1.33, 55.29], [2.05, 1.32, 52.52], [0.13, 2.43, 51.15], [2.05, 1.32, 47.98], [0.13, 0.21, 46.62], [0.13, 0.21, 43.84], [2.05, 1.32, 42.47], [0.13, 0.21, 39.3], [0.13, 2.43, 37.9], [2.15, 1.24, 35.62], [0.21, 2.33, 33.89]], "largest_force_eV_per_A": 0.032}, "spins_of_the_dangling_bonds": ["from a start with parallel spins, and in our DFT code's spheres, the one atom with a dangling bond on Si's joining face keeps 0.24 µB when it's bare, and next to none in the joined cell", "spin on the dangling bonds of its joining face lowers Si's bare slab by 0.20 J/m², once it's relaxed again", "starting the dangling bonds with spin lowers the joined cell by next to nothing"], "notes_on_the_results": {"warnings": ["Alone, the slab of Si isn't fully reconstructed, and only its spins keep states out of the depths of its gap. Its bare levels, the dipole and the work may therefore be far from a real surface's, and so may the line-up where the crystals hardly bond.", "In r²SCAN's narrower gaps the two crystals' bands overlap, so charge that passes between them may make the offsets too small.", "The joined cell has rearranged, moving an atom of In in InSe by 2.2 Å, and another search could end elsewhere.", "The dangling bonds' spins were started only in the collinear ways that the method names, on structures that were found without them. r²SCAN often favours magnetism too much, and the real face may have none."]}, "run_times": ["structure search with the learned potential PET-MAD and D3 (29 atoms): 84 s on 16 vCPUs (AMD EPYC).", "r²SCAN+rVV10 potentials and edges of a bulk crystal in our DFT code, 2 runs (2 to 4 atoms): 5 to 8 s each on 16 vCPUs (Intel Xeon).", "HSE06 band edges of a bulk crystal in our DFT code, 2 runs (2 to 4 atoms): 6 to 13 s each on 16 vCPUs (AMD EPYC, Intel Xeon).", "r²SCAN+rVV10 relaxation of a slab in our DFT code, 3 runs (12 to 29 atoms): 29 to 489 s each on 16 vCPUs (Intel Xeon).", "r²SCAN+rVV10 single point of a slab in our DFT code, 3 runs (12 to 29 atoms): 13 to 25 s each on 16 vCPUs (AMD EPYC, Intel Xeon).", "r²SCAN+rVV10 single point of a slab, from further starts of its spins, in our DFT code, 3 runs (17 to 29 atoms): 10 to 103 s each on 16 vCPUs (AMD EPYC, Intel Xeon).", "r²SCAN+rVV10 relaxation of a slab, from further starts of its spins, in our DFT code (17 atoms): 39 s on 16 vCPUs (AMD EPYC).", "HSE06 band edges of Si, at listed points and over the zone, in our DFT code (2 atoms): 7 s on 16 vCPUs (AMD EPYC).", "HSE06 band edges of InSe, at listed points and over the zone, in our DFT code (4 atoms): 20 s on 16 vCPUs (AMD EPYC)."]}